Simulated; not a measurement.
{"material": "Pnnm RuAs₂(010) on F-43m AlP(110)", "family": "junctions of semiconductors and insulators", "design": {"substrate": "AlP", "film": "RuAs2", "fit": 1}, "method": "One abrupt interface between two stoichiometric slabs in vacuum, at 0 K, with the film strained to the substrate. Indices are on the axes of each space group's standard setting. Each crystal was relaxed beforehand in r²SCAN+rVV10 in VASP. The learned potential PET-MAD ranked its faces and endings, and with D3 chose the arrangement, and but for magnetic metals and some other magnets set the film's thinning and inner displacements and each slab's far face, which DFT holds as they are. r²SCAN+rVV10 in our DFT code (PAW, 480 eV, dipole correction) relaxed up to 6 Å on each side of the interface, and the same atoms of each slab alone, for up to three pairs of endings. The values are those of the pair with the highest work of separation less the cost of its two cuts, which is the potential's less what the bare slabs gain in DFT. Band edges are those of the unstrained bulk crystals in HSE06, plus any spin–orbit shift from r²SCAN in VASP, lined up by the atoms' potentials in each slab's middle, and followed to the interface along any field there.", "check_against_measurements": {"summary": "The valence offsets were compared with published measurements on 103 pairs, whatever face was measured, and the conduction offsets on 40, many of them derived from measured gaps. They were 0.91 and 0.93 eV off (root mean square). Half of the valence offsets were within 0.38 eV, but 19 missed by over 1 eV, and the worst by 3.9 eV. Sorted afterwards, those with a face that is said to be made neutral by a partly filled plane, or with a warning of a field, did no better than predicting no change, and those with a gap of over 6 eV were about 1.2 eV off. The work and the dipole are unchecked. About a fifth of the library was added after this comparison: most of its magnets, ordered alloys and semimetals, every crystal of over 24 atoms, and those with Pr, Nd or a noble gas.", "properties": {"valence offset": {"bar": "missed, with a mean error in a change of 0.92 eV, against a bar of 0.35 and 1.76 for predicting no change", "least_change_taken_as_resolved": "0.95 eV"}, "conduction offset": {"bar": "missed, with a mean error in a change of 0.70 eV, against a bar of 0.35 and 1.42 for predicting no change", "least_change_taken_as_resolved": "0.95 eV"}}}, "known_limit": "Our DFT code often warns that a k-mesh, which is shifted off Γ, lacks the crystal's symmetry. For 107 bulk crystals with that warning, the HSE06 gaps were within 0.1 eV of VASP's. Its effect on the slabs is untested.", "warnings": ["Nothing tests how far the two crystals would react in time, or whether this interface could be grown. Other faces, endings or oxygen contents can give very different values."], "substrate": {"formula": "AlP", "space_group": "F-43m", "lattice_lengths_A": [5.464, 5.464, 5.464], "face": "(110)", "cells_in_the_ending": 1, "outer_planes_before_relaxing": "AlP, AlP at 1.9 Å", "on_the_relaxed_bare_face": "each element's outermost atom lies at a depth of 0.0 Å for P and 0.6 Å for Al", "hse06_gap_eV": 2.27, "r2scan_rvv10_gap_without_spin_orbit_coupling_eV": 1.86, "spin_orbit_coupling_included": false, "bare_ionisation_energy_eV": 6.28, "bare_electron_affinity_eV": 4.02}, "film": {"formula": "RuAs2", "space_group": "Pnnm", "lattice_lengths_A": [5.427, 6.193, 2.992], "face": "(010)", "cells_in_the_ending": 1, "outer_planes_before_relaxing": "As, Ru at 0.8 Å, As at 1.7 Å", "on_the_relaxed_bare_face": "each element's outermost atom lies at a depth of 0.0 Å for As and 1.0 Å for Ru", "note": "The lattice lengths are the unstrained crystal's, and the bare levels the strained film's.", "hse06_gap_eV": 1.0, "r2scan_rvv10_gap_without_spin_orbit_coupling_eV": 0.62, "spin_orbit_coupling_included": true, "bare_ionisation_energy_eV": 5.86, "bare_electron_affinity_eV": 4.86}, "fit": "4 cells of RuAs₂(010) on 3 of AlP(110), with [100] along [001], in 63.3 Å² and 156 atoms; the film is strained by +0.7% and −3.1% in the plane and +0.3% along its normal", "values": {"valence_offset_eV": 0.13, "conduction_offset_eV": -1.13, "work_of_separation_J_per_m2": 1.76, "shortest_distance_across_A": 2.48, "interface_dipole_eV": -0.29, "alignment": "between types I and II, as the two valence edges are nearly level"}, "standard_errors": {}, "definitions": {"valence_offset_eV": "The film's valence edge less the substrate's.", "conduction_offset_eV": "The film's conduction edge less the substrate's.", "work_of_separation_J_per_m2": "The energy to part the interface into two relaxed slabs, with the film still strained.", "shortest_distance_across_A": "The shortest distance between an atom of the substrate and one of the film.", "interface_dipole_eV": "How far joining raises the film's levels against the substrate's, from where a common vacuum level puts them."}, "search": ["the learned potential PET-MAD, with D3's dispersion, relaxed 32 placings, and has a work of separation of 1.79 J/m² for this one", "AlP ends, before relaxing and in one cell of its face, in AlP, AlP at 1.9 Å", "RuAs₂ ends, before relaxing and in one cell of its face, in As, Ru at 0.8 Å, As at 1.7 Å"], "other_endings": [], "bonding": "shortest distance across 2.48 Å (As–Al, the film's atom first); contacts within 1.17 times their covalent radii and 0.7 Å of both atoms' shortest: As–Al 6.3 per nm² at 2.48–2.70 Å, Ru–P 4.7 per nm² at 2.49–2.63 Å", "structure": {"cell_A": [[0.0, 5.464, 0.0], [-11.59, 0.0, 0.0], [0.0, 0.0, 56.0]], "symbols": "Al P Al P Al P Al P Al P Al P Al P Al P Al P Al P Al P Al P Al P Al P Al P Al P Al P Al P Al P Al P Al P Al P Al P Al P Al P Al P Al P Al P Al P Al P As Ru As As Ru As As Ru As As Ru As As Ru As As Ru As As Ru As As Ru As As Ru As As Ru As As Ru As As Ru As As Ru As As Ru As As Ru As As Ru As As Ru As As Ru As As Ru As As Ru As As Ru As As Ru As As Ru As As Ru As As Ru As As Ru As As Ru As As Ru As As Ru As As Ru As As Ru As As Ru As", "substrate_atoms": 60, "positions_from_the_learned_potential_A": [[-5.8, 2.33, 7.32], [-7.73, 1.22, 6.71], [-7.73, 0.0, 8.73], [-5.8, 4.1, 8.83], [-5.79, 2.72, 10.76], [-7.73, 1.34, 10.72], [-7.73, 0.0, 12.67], [-5.8, 4.1, 12.67], [-5.8, 2.73, 14.6], [-7.73, 1.37, 14.6], [-7.73, 0.0, 16.53], [-5.8, 4.1, 16.53], [-5.8, 2.73, 18.47], [-7.73, 1.37, 18.47], [-7.73, 0.0, 20.4], [-5.81, 4.07, 20.43], [-5.79, 2.72, 22.41], [-7.73, 1.35, 22.36], [-7.73, 5.39, 24.24], [-5.69, 4.04, 24.39], [-1.94, 2.33, 7.32], [-3.87, 1.22, 6.71], [-3.86, 0.0, 8.73], [-1.93, 4.1, 8.83], [-1.93, 2.72, 10.76], [-3.86, 1.34, 10.72], [-3.86, 0.0, 12.67], [-1.93, 4.1, 12.67], [-1.93, 2.73, 14.6], [-3.86, 1.37, 14.6], [-3.86, 0.0, 16.53], [-1.93, 4.1, 16.53], [-1.93, 2.73, 18.47], [-3.86, 1.37, 18.47], [-3.88, 5.43, 20.35], [-1.93, 4.1, 20.39], [-1.93, 2.72, 22.33], [-3.87, 1.39, 22.21], [-3.81, 5.39, 24.0], [-1.94, 4.03, 24.29], [-9.66, 2.33, 7.32], [-0.0, 1.22, 6.71], [-0.0, 0.0, 8.73], [-9.66, 4.1, 8.83], [-9.66, 2.72, 10.76], [-11.59, 1.34, 10.72], [0.0, 0.0, 12.67], [-9.66, 4.1, 12.67], [-9.66, 2.73, 14.6], [0.0, 1.37, 14.6], [0.0, 0.0, 16.53], [-9.66, 4.1, 16.53], [-9.66, 2.73, 18.47], [0.0, 1.37, 18.47], [-11.57, 5.43, 20.35], [-9.64, 4.08, 20.43], [-9.67, 2.72, 22.41], [-0.0, 1.38, 22.21], [-0.06, 5.39, 24.01], [-9.76, 4.04, 24.39], [-10.65, 4.19, 49.29], [-0.51, 0.49, 48.32], [-10.64, 2.34, 47.61], [-0.5, 5.09, 46.14], [-10.65, 3.28, 45.32], [-0.5, 1.49, 44.49], [-10.65, 4.21, 43.07], [-0.51, 0.56, 42.23], [-10.65, 2.38, 41.4], [-0.51, 5.11, 39.96], [-10.65, 3.29, 39.13], [-0.51, 1.48, 38.3], [-10.65, 4.21, 36.85], [-0.51, 0.56, 36.02], [-10.65, 2.38, 35.19], [-0.51, 5.11, 33.75], [-10.65, 3.29, 32.92], [-0.51, 1.48, 32.08], [-10.66, 4.21, 30.65], [-0.51, 0.54, 29.81], [-10.66, 2.37, 28.97], [-0.49, 5.05, 27.53], [-10.56, 3.25, 26.7], [-0.42, 1.44, 25.93], [-1.95, 4.19, 49.29], [-3.4, 0.49, 48.32], [-1.95, 2.34, 47.61], [-3.4, 5.09, 46.14], [-1.95, 3.28, 45.32], [-3.4, 1.49, 44.49], [-1.96, 4.21, 43.07], [-3.4, 0.56, 42.23], [-1.96, 2.38, 41.4], [-3.4, 5.11, 39.96], [-1.96, 3.29, 39.13], [-3.4, 1.48, 38.3], [-1.96, 4.21, 36.85], [-3.4, 0.56, 36.02], [-1.96, 2.38, 35.19], [-3.4, 5.11, 33.75], [-1.96, 3.29, 32.92], [-3.4, 1.48, 32.08], [-1.95, 4.2, 30.63], [-3.4, 0.54, 29.8], [-1.96, 2.36, 28.95], [-3.41, 5.05, 27.53], [-1.95, 3.21, 26.62], [-3.48, 1.44, 25.93], [-4.85, 4.19, 49.29], [-6.3, 0.49, 48.32], [-4.85, 2.34, 47.61], [-6.3, 5.09, 46.14], [-4.85, 3.28, 45.32], [-6.3, 1.49, 44.49], [-4.85, 4.21, 43.07], [-6.3, 0.56, 42.23], [-4.85, 2.38, 41.4], [-6.3, 5.11, 39.96], [-4.85, 3.29, 39.13], [-6.3, 1.48, 38.3], [-4.85, 4.21, 36.85], [-6.3, 0.56, 36.02], [-4.85, 2.38, 35.19], [-6.3, 5.11, 33.75], [-4.85, 3.29, 32.92], [-6.3, 1.48, 32.08], [-4.84, 4.21, 30.65], [-6.29, 0.56, 29.85], [-4.83, 2.37, 28.97], [-6.3, 5.07, 27.64], [-4.94, 3.25, 26.69], [-6.4, 1.42, 26.0], [-7.75, 4.19, 49.29], [-9.2, 0.49, 48.32], [-7.74, 2.34, 47.61], [-9.2, 5.09, 46.14], [-7.75, 3.28, 45.32], [-9.2, 1.49, 44.49], [-7.75, 4.21, 43.07], [-9.2, 0.56, 42.23], [-7.75, 2.38, 41.4], [-9.2, 5.11, 39.96], [-7.75, 3.29, 39.13], [-9.2, 1.48, 38.3], [-7.75, 4.21, 36.85], [-9.2, 0.56, 36.02], [-7.75, 2.38, 35.19], [-9.2, 5.11, 33.75], [-7.75, 3.29, 32.92], [-9.2, 1.48, 32.08], [-7.75, 4.24, 30.69], [-9.21, 0.56, 29.85], [-7.75, 2.38, 29.06], [-9.19, 5.08, 27.64], [-7.75, 3.26, 26.9], [-9.1, 1.41, 26.0]], "relaxed_positions_A": [[-5.8, 2.33, 7.32], [-7.73, 1.22, 6.71], [-7.73, 0.0, 8.73], [-5.8, 4.1, 8.83], [-5.79, 2.72, 10.76], [-7.73, 1.34, 10.72], [-7.73, 0.0, 12.67], [-5.8, 4.1, 12.67], [-5.8, 2.73, 14.6], [-7.73, 1.37, 14.6], [-7.73, 0.0, 16.53], [-5.8, 4.1, 16.53], [-5.8, 2.73, 18.47], [-7.73, 1.37, 18.47], [-7.73, -0.01, 20.4], [-5.81, 4.07, 20.44], [-5.79, 2.72, 22.42], [-7.72, 1.34, 22.35], [-7.72, 5.42, 24.25], [-5.71, 4.05, 24.4], [-1.94, 2.33, 7.32], [-3.87, 1.22, 6.71], [-3.86, 0.0, 8.73], [-1.93, 4.1, 8.83], [-1.93, 2.72, 10.76], [-3.86, 1.34, 10.72], [-3.86, 0.0, 12.67], [-1.93, 4.1, 12.67], [-1.93, 2.73, 14.6], [-3.86, 1.37, 14.6], [-3.86, 0.0, 16.53], [-1.93, 4.1, 16.53], [-1.93, 2.73, 18.47], [-3.86, 1.37, 18.47], [-3.88, 5.43, 20.35], [-1.93, 4.1, 20.4], [-1.93, 2.73, 22.35], [-3.86, 1.39, 22.22], [-3.8, 5.4, 24.02], [-1.93, 4.03, 24.32], [-9.66, 2.33, 7.32], [-0.0, 1.22, 6.71], [-0.0, 0.0, 8.73], [-9.66, 4.1, 8.83], [-9.66, 2.72, 10.76], [-11.59, 1.34, 10.72], [0.0, 0.0, 12.67], [-9.66, 4.1, 12.67], [-9.66, 2.73, 14.6], [0.0, 1.37, 14.6], [0.0, 0.0, 16.53], [-9.66, 4.1, 16.53], [-9.66, 2.73, 18.47], [0.0, 1.37, 18.47], [-11.57, 5.43, 20.36], [-9.64, 4.07, 20.44], [-9.66, 2.72, 22.42], [-0.0, 1.38, 22.23], [-0.06, 5.39, 24.04], [-9.74, 4.05, 24.41], [-10.65, 4.2, 49.34], [-0.51, 0.49, 48.36], [-10.64, 2.35, 47.66], [-0.5, 5.1, 46.18], [-10.65, 3.29, 45.37], [-0.51, 1.5, 44.54], [-10.65, 4.22, 43.11], [-0.51, 0.57, 42.28], [-10.65, 2.38, 41.45], [-0.51, 5.12, 40.01], [-10.65, 3.3, 39.17], [-0.51, 1.49, 38.34], [-10.65, 4.22, 36.9], [-0.51, 0.57, 36.07], [-10.65, 2.38, 35.24], [-0.51, 5.12, 33.8], [-10.65, 3.3, 32.96], [-0.51, 1.49, 32.13], [-10.65, 4.22, 30.69], [-0.51, 0.55, 29.85], [-10.67, 2.38, 29.02], [-0.5, 5.06, 27.58], [-10.57, 3.25, 26.77], [-0.43, 1.45, 25.97], [-1.95, 4.2, 49.34], [-3.4, 0.49, 48.36], [-1.95, 2.35, 47.66], [-3.4, 5.1, 46.18], [-1.95, 3.29, 45.37], [-3.4, 1.5, 44.54], [-1.96, 4.22, 43.11], [-3.4, 0.57, 42.28], [-1.96, 2.38, 41.45], [-3.41, 5.12, 40.01], [-1.96, 3.3, 39.17], [-3.41, 1.49, 38.34], [-1.96, 4.22, 36.9], [-3.4, 0.57, 36.07], [-1.96, 2.38, 35.24], [-3.41, 5.12, 33.8], [-1.96, 3.3, 32.96], [-3.41, 1.49, 32.13], [-1.96, 4.2, 30.67], [-3.4, 0.55, 29.85], [-1.96, 2.36, 28.98], [-3.42, 5.06, 27.57], [-1.95, 3.22, 26.67], [-3.48, 1.45, 25.96], [-4.85, 4.2, 49.34], [-6.3, 0.49, 48.36], [-4.85, 2.35, 47.66], [-6.3, 5.1, 46.18], [-4.85, 3.29, 45.37], [-6.3, 1.5, 44.54], [-4.85, 4.22, 43.11], [-6.3, 0.57, 42.28], [-4.85, 2.38, 41.45], [-6.3, 5.12, 40.01], [-4.85, 3.3, 39.17], [-6.3, 1.49, 38.34], [-4.85, 4.22, 36.9], [-6.3, 0.57, 36.07], [-4.85, 2.38, 35.24], [-6.3, 5.12, 33.8], [-4.85, 3.3, 32.96], [-6.3, 1.49, 32.13], [-4.85, 4.22, 30.69], [-6.29, 0.58, 29.88], [-4.84, 2.37, 29.02], [-6.3, 5.11, 27.65], [-4.93, 3.25, 26.76], [-6.4, 1.46, 26.0], [-7.75, 4.2, 49.34], [-9.2, 0.49, 48.36], [-7.75, 2.35, 47.66], [-9.2, 5.1, 46.18], [-7.75, 3.29, 45.37], [-9.2, 1.5, 44.54], [-7.75, 4.22, 43.11], [-9.2, 0.57, 42.28], [-7.75, 2.38, 41.45], [-9.2, 5.12, 40.01], [-7.75, 3.3, 39.17], [-9.2, 1.49, 38.34], [-7.75, 4.22, 36.9], [-9.2, 0.57, 36.07], [-7.75, 2.38, 35.24], [-9.2, 5.12, 33.8], [-7.75, 3.3, 32.96], [-9.2, 1.49, 32.13], [-7.75, 4.26, 30.72], [-9.21, 0.58, 29.88], [-7.75, 2.39, 29.09], [-9.2, 5.12, 27.65], [-7.76, 3.29, 26.94], [-9.11, 1.47, 25.99]], "largest_force_eV_per_A": 0.047}, "run_times": ["structure search with the learned potential PET-MAD and D3 (156 atoms): 184 s on 16 vCPUs (Intel Xeon).", "r²SCAN+rVV10 potentials and edges of a bulk crystal in our DFT code, 2 runs (2 to 6 atoms): 9 to 12 s each on 16 vCPUs (AMD EPYC).", "HSE06 band edges of a bulk crystal in our DFT code, 2 runs (2 to 6 atoms): 4 to 8 s each on 16 vCPUs (AMD EPYC).", "r²SCAN+rVV10 relaxation of a slab in our DFT code, 3 runs (60 to 156 atoms): 42 to 691 s each on 16 vCPUs (AMD EPYC, Intel Xeon).", "r²SCAN+rVV10 single point of a slab in our DFT code, 3 runs (60 to 156 atoms): 17 to 207 s each on 16 vCPUs (AMD EPYC)."]}